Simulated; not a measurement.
{"material": "I4₁/amd Sn(100) on R-3m B₆P(01-12)", "family": "metals on semiconductors and insulators", "design": {"substrate": "B6P", "film": "Sn", "fit": 1}, "method": "One abrupt interface between two stoichiometric slabs in vacuum, at 0 K, with the film strained to the substrate. Indices are on the axes of each space group's standard setting. Each crystal was relaxed beforehand in r²SCAN+rVV10 in VASP. The learned potential PET-MAD ranked its faces and endings, and with D3 chose the arrangement, and but for magnetic metals and some other magnets set the film's thinning and inner displacements and each slab's far face, which DFT holds as they are. r²SCAN+rVV10 in our DFT code (PAW, 480 eV, dipole correction) relaxed up to 6 Å on each side of the interface, and the same atoms of each slab alone, for up to three pairs of endings. The values are those of the pair with the highest work of separation less the cost of its two cuts, which is the potential's less what the bare slabs gain in DFT. Band edges are those of the unstrained bulk crystals in HSE06, plus any spin–orbit shift from r²SCAN in VASP, lined up by the atoms' potentials in each slab's middle, and followed to the interface along any field there.", "check_against_measurements": {"summary": "The barriers were compared with published measurements on 249 pairs, whatever face was measured and with a pair's two barriers related by its measured gap, and were 0.45 eV off for electrons and 0.53 for holes (root mean square), with the largest misses on wide gaps. Their differences between two substrates under one metal beat predicting none, though for electrons only narrowly without the gaps of over 5 eV, but those between two metals on one substrate didn't: they were 0.44 eV off against 0.38, though 70% of those measured at 0.2 eV or more had the right sign. The works were compared with those of 62 pairs, mostly from liquid drops on ceramics or glass and then raised by 28% (the median by which the solid metals' calculated surface energies exceed their liquids' measured surface tensions), and were 0.76 J/m² too high on average, most of all on nitrides, SiC and diamond, and their differences were worse than predicting none (1.04 against 0.54 J/m²). The dipole is unchecked. Where two metals' barriers were calculated to differ by 0.65 eV or more, the measured difference was typically a third of that, so a ranking of metals is the calculation's, and may not hold in real contacts. The 25 electron barriers that were calculated at 0.6 eV or less, with 1.5 eV or more for holes, were 0.5 eV too low on average. About a fifth of the library was added after this comparison: most of its magnets, ordered alloys and semimetals, every crystal of over 24 atoms, and those with Pr, Nd or a noble gas. Eleven electron barriers with those metals, seven of them Cr's, were then 0.77 eV off, or 0.43 without Cr on BN, which was 2.2 eV too low. Three more were stopped unfinished.", "properties": {"electron barrier": {"bar": "missed, with an error in a change of substrate of 0.63 eV, against a bar of 0.40 and 1.31 for predicting no change", "least_change_taken_as_resolved": "0.65 eV"}, "hole barrier": {"bar": "missed, with an error in a change of substrate of 0.80 eV, against a bar of 0.40 and 1.71 for predicting no change", "least_change_taken_as_resolved": "0.8 eV"}}, "failed": {"a barrier's change between two metals on one substrate": "an error of 0.44 eV, against a bar of 0.40 and 0.38 for predicting no change", "work of separation": "an error in a change of 1.04 J/m², against a bar of 0.45 and 0.54 for predicting no change"}}, "known_limit": "Against measurements of liquid metals on crystals with a gap, this method's works of separation did worse than predicting no change. They are those of ideal, clean faces, and can be many times the measured ones, above all on diamond, SiC and nitrides.", "warnings": ["Nothing tests how far the two crystals would react in time, or whether this interface could be grown. Other faces, endings or oxygen contents can give very different values."], "caution": "Some of these results are doubtful; see the notes after them.", "substrate": {"formula": "B6P", "space_group": "R-3m", "lattice_lengths_A": [5.972, 5.972, 11.814], "face": "(01-12)", "cells_in_the_ending": 1, "outer_planes_before_relaxing": "B₃, P at 0.7 Å, B₃ at 1.1 Å, B₃ at 1.7 Å", "on_the_relaxed_bare_face": "each element's outermost atom lies at a depth of 0.0 Å for B and 0.4 Å for P", "hse06_gap_eV": 3.2, "r2scan_rvv10_gap_without_spin_orbit_coupling_eV": 2.64, "spin_orbit_coupling_included": false, "bare_ionisation_energy_eV": 6.59, "bare_electron_affinity_eV": 3.39}, "film": {"formula": "Sn", "space_group": "I4_1/amd", "lattice_lengths_A": [5.836, 5.836, 3.185], "face": "(100)", "cells_in_the_ending": 1, "outer_planes_before_relaxing": "Sn₂, Sn₂ at 2.9 Å", "note": "The lattice lengths are the unstrained crystal's, and the bare levels the strained film's.", "bare_work_function_eV": 4.13}, "fit": "5 cells of Sn(100) on 3 of B₆P(01-12), with [010] along [2-1-10], in 93.8 Å² and 250 atoms; the film is strained by +2.3% and −1.4% in the plane and −0.7% along its normal", "values": {"electron_barrier_eV": 1.32, "hole_barrier_eV": 1.88, "work_of_separation_J_per_m2": 1.79, "shortest_distance_across_A": 2.26, "interface_dipole_eV": -0.58}, "standard_errors": {}, "definitions": {"electron_barrier_eV": "The substrate's conduction edge less the Fermi level.", "hole_barrier_eV": "The Fermi level less the substrate's valence edge.", "work_of_separation_J_per_m2": "The energy to part the interface into two relaxed slabs, with the film still strained.", "shortest_distance_across_A": "The shortest distance between an atom of the substrate and one of the film.", "interface_dipole_eV": "How far joining raises the film's levels against the substrate's, from where a common vacuum level puts them."}, "search": ["the learned potential PET-MAD, with D3's dispersion, relaxed 32 placings, and has a work of separation of 2.17 J/m² for this one", "B₆P ends, before relaxing and in one cell of its face, in B₃, P at 0.7 Å, B₃ at 1.1 Å, B₃ at 1.7 Å", "Sn ends, before relaxing and in one cell of its face, in Sn₂, Sn₂ at 2.9 Å"], "other_endings": [], "bonding": "shortest distance across 2.26 Å (Sn–B, the film's atom first); contacts within 1.17 times their covalent radii and 0.7 Å of both atoms' shortest: Sn–B 9.6 per nm² at 2.26–2.37 Å, Sn–P 3.2 per nm² at 2.62–2.83 Å", "structure": {"cell_A": [[0.0, 5.972, 0.0], [-15.702, 0.0, 0.0], [0.0, 0.0, 43.2]], "symbols": "B B B P B B B B B B P B B B B B B P B B B B B B P B B B B B B P B B B B B B P B B B B B B P B B B B B B P B B B B B B P B B B B B B P B B B B B B P B B B B B B P B B B B B B P B B B B B B P B B B B B B P B B B B B B P B B B B B B P B B B B B B P B B B B B B P B B B B B B P B B B B B B P B B B B B B P B B B B B B P B B B B B B P B B B B B B P B B B B B B P B B B B B B P B B B B B B P B B B B B B P B B B B B B P B B B Sn Sn Sn Sn Sn Sn Sn Sn Sn Sn Sn Sn Sn Sn Sn Sn Sn Sn Sn Sn Sn Sn Sn Sn Sn Sn Sn Sn Sn Sn Sn Sn Sn Sn Sn Sn Sn Sn Sn Sn", "substrate_atoms": 210, "positions_from_the_learned_potential_A": [[-6.55, 2.99, 7.13], [-10.4, 2.18, 7.25], [-10.4, 3.8, 7.25], [-7.7, 0.0, 7.5], [-6.62, 1.52, 8.0], [-6.62, 4.46, 8.01], [-9.26, 2.99, 8.33], [-7.58, 2.99, 8.5], [-10.24, 4.43, 8.82], [-10.24, 1.54, 8.82], [-9.19, 0.0, 9.14], [-6.49, 3.92, 9.71], [-6.49, 2.05, 9.71], [-10.23, 2.99, 9.84], [-8.4, 0.0, 10.87], [-6.92, 5.03, 10.97], [-6.92, 0.94, 10.97], [-9.38, 2.98, 11.55], [-8.39, 4.58, 11.9], [-8.39, 1.39, 11.9], [-5.85, 0.0, 12.19], [-9.36, 0.0, 12.39], [-6.82, 1.39, 12.67], [-6.82, 4.58, 12.67], [-5.83, 2.99, 13.03], [-8.29, 0.94, 13.61], [-8.29, 5.03, 13.61], [-6.8, 0.0, 13.72], [-10.24, 2.99, 14.75], [-8.74, 2.05, 14.86], [-8.74, 3.92, 14.86], [-5.97, 0.0, 15.44], [-10.22, 1.59, 15.8], [-10.22, 4.38, 15.8], [-7.67, 2.99, 16.08], [-5.95, 2.99, 16.28], [-8.65, 4.38, 16.56], [-8.65, 1.59, 16.56], [-7.66, 0.0, 16.92], [-10.12, 3.92, 17.5], [-10.12, 2.05, 17.5], [-8.62, 2.99, 17.61], [-6.83, 0.0, 18.64], [-5.34, 5.03, 18.75], [-5.34, 0.94, 18.75], [-7.8, 2.99, 19.33], [-6.81, 4.58, 19.69], [-6.81, 1.39, 19.69], [-9.5, 0.0, 19.97], [-7.78, 0.0, 20.17], [-5.24, 1.39, 20.46], [-5.24, 4.58, 20.46], [-9.48, 2.98, 20.81], [-6.71, 0.93, 21.39], [-6.71, 5.02, 21.39], [-10.46, 5.97, 21.51], [-8.65, 2.95, 22.54], [-7.15, 2.02, 22.65], [-7.16, 3.9, 22.64], [-9.64, 5.94, 23.25], [-8.61, 1.53, 23.59], [-8.63, 4.36, 23.58], [-6.07, 2.98, 23.84], [-9.59, 2.94, 24.07], [-7.04, 4.37, 24.33], [-7.0, 1.55, 24.36], [-5.99, 5.93, 24.7], [-8.48, 3.81, 25.23], [-8.46, 2.08, 25.24], [-6.97, 2.96, 25.37], [-1.32, 2.99, 7.13], [-5.16, 2.18, 7.25], [-5.16, 3.8, 7.25], [-2.46, 0.0, 7.5], [-1.39, 1.52, 8.0], [-1.39, 4.46, 8.01], [-4.03, 2.99, 8.33], [-2.34, 2.99, 8.5], [-5.01, 4.43, 8.82], [-5.01, 1.54, 8.82], [-3.96, 0.0, 9.14], [-1.26, 3.92, 9.71], [-1.26, 2.05, 9.71], [-5.0, 2.99, 9.84], [-3.17, 0.0, 10.87], [-1.69, 5.03, 10.97], [-1.69, 0.94, 10.97], [-4.15, 2.98, 11.55], [-3.15, 4.58, 11.9], [-3.15, 1.39, 11.9], [-0.61, 0.0, 12.19], [-4.13, 0.0, 12.39], [-1.59, 1.39, 12.67], [-1.59, 4.58, 12.67], [-0.6, 2.99, 13.03], [-3.06, 0.94, 13.61], [-3.06, 5.03, 13.61], [-1.56, 0.0, 13.72], [-5.01, 2.99, 14.75], [-3.51, 2.05, 14.86], [-3.51, 3.92, 14.86], [-0.74, 0.0, 15.44], [-4.98, 1.59, 15.8], [-4.98, 4.38, 15.8], [-2.44, 2.99, 16.08], [-0.72, 2.99, 16.28], [-3.41, 4.38, 16.56], [-3.41, 1.59, 16.56], [-2.42, 0.0, 16.92], [-4.89, 3.92, 17.5], [-4.89, 2.05, 17.5], [-3.39, 2.99, 17.61], [-1.6, 0.0, 18.64], [-0.1, 5.03, 18.75], [-0.1, 0.94, 18.75], [-2.57, 2.99, 19.33], [-1.57, 4.58, 19.69], [-1.57, 1.39, 19.69], [-4.27, 0.0, 19.97], [-2.55, 0.0, 20.17], [-0.01, 1.39, 20.46], [-0.01, 4.58, 20.46], [-4.25, 2.99, 20.79], [-1.47, 0.95, 21.39], [-1.47, 5.04, 21.38], [-5.23, 0.0, 21.48], [-3.39, 3.0, 22.49], [-1.91, 2.08, 22.64], [-1.9, 3.95, 22.62], [-4.38, 0.02, 23.17], [-3.4, 1.61, 23.57], [-3.38, 4.42, 23.5], [-0.86, 3.03, 23.87], [-4.36, 3.01, 24.0], [-1.81, 4.45, 24.33], [-1.83, 1.64, 24.36], [-0.79, 0.07, 24.71], [-3.31, 3.93, 25.15], [-3.29, 2.2, 25.23], [-1.81, 3.08, 25.38], [-11.78, 2.99, 7.13], [-15.63, 2.18, 7.25], [-15.63, 3.8, 7.25], [-12.93, 0.0, 7.5], [-11.86, 1.52, 8.0], [-11.86, 4.46, 8.01], [-14.49, 2.99, 8.33], [-12.81, 2.99, 8.5], [-15.48, 4.43, 8.82], [-15.48, 1.54, 8.82], [-14.43, 0.0, 9.14], [-11.73, 3.92, 9.71], [-11.72, 2.05, 9.71], [-15.47, 2.99, 9.84], [-13.63, 0.0, 10.87], [-12.16, 5.03, 10.97], [-12.16, 0.94, 10.97], [-14.62, 2.98, 11.55], [-13.62, 4.58, 11.9], [-13.62, 1.39, 11.9], [-11.08, 0.0, 12.19], [-14.6, 0.0, 12.39], [-12.06, 1.39, 12.67], [-12.06, 4.58, 12.67], [-11.06, 2.99, 13.03], [-13.53, 0.94, 13.61], [-13.53, 5.03, 13.61], [-12.03, 0.0, 13.72], [-15.47, 2.99, 14.75], [-13.98, 2.05, 14.86], [-13.98, 3.92, 14.86], [-11.21, 0.0, 15.44], [-15.45, 1.59, 15.8], [-15.45, 4.38, 15.8], [-12.91, 2.99, 16.08], [-11.19, 2.99, 16.28], [-13.88, 4.38, 16.56], [-13.88, 1.59, 16.56], [-12.89, 0.0, 16.92], [-15.35, 3.92, 17.5], [-15.35, 2.05, 17.5], [-13.86, 2.99, 17.61], [-12.07, 0.0, 18.64], [-10.57, 5.03, 18.75], [-10.57, 0.94, 18.75], [-13.03, 2.99, 19.33], [-12.04, 4.58, 19.69], [-12.04, 1.39, 19.69], [-14.74, 0.0, 19.97], [-13.02, 0.0, 20.17], [-10.47, 1.39, 20.46], [-10.47, 4.58, 20.46], [-14.72, 2.99, 20.8], [-11.94, 0.94, 21.39], [-11.94, 5.03, 21.4], [-15.69, 5.97, 21.49], [-13.87, 3.0, 22.51], [-12.38, 2.05, 22.64], [-12.38, 3.92, 22.66], [-14.86, 0.0, 23.19], [-13.86, 1.58, 23.52], [-13.87, 4.39, 23.59], [-11.32, 2.95, 23.9], [-14.84, 2.99, 24.02], [-12.3, 4.36, 24.39], [-12.3, 1.53, 24.34], [-11.3, 5.94, 24.81], [-13.76, 3.79, 25.25], [-13.79, 2.06, 25.18], [-12.28, 2.92, 25.39], [-13.79, 0.96, 36.07], [-10.74, 3.95, 36.06], [-12.12, 3.94, 33.31], [-12.39, 0.95, 33.32], [-13.75, 1.0, 30.5], [-10.83, 3.78, 30.46], [-11.46, 2.91, 27.53], [-11.57, 0.02, 27.59], [-1.23, 0.96, 36.07], [-13.88, 3.95, 36.06], [-15.26, 3.94, 33.31], [-15.53, 0.95, 33.32], [-1.17, 0.97, 30.57], [-13.94, 3.99, 30.39], [-14.24, 4.41, 27.43], [-15.07, 0.93, 26.71], [-4.37, 0.96, 36.07], [-1.32, 3.95, 36.06], [-2.7, 3.94, 33.31], [-2.97, 0.95, 33.32], [-4.34, 1.03, 30.44], [-1.37, 3.97, 30.29], [-1.1, 2.97, 27.54], [-3.66, 1.57, 27.47], [-7.51, 0.96, 36.07], [-4.46, 3.95, 36.06], [-5.84, 3.94, 33.31], [-6.11, 0.95, 33.32], [-7.49, 1.11, 30.19], [-4.43, 4.02, 30.62], [-4.5, 5.12, 26.65], [-6.08, 3.01, 27.52], [-10.65, 0.96, 36.07], [-7.6, 3.95, 36.06], [-8.98, 3.94, 33.31], [-9.25, 0.95, 33.32], [-10.6, 0.81, 30.56], [-7.6, 4.08, 29.97], [-8.97, 4.49, 27.32], [-8.78, 1.34, 27.38]], "relaxed_positions_A": [[-6.55, 2.99, 7.13], [-10.4, 2.18, 7.25], [-10.4, 3.8, 7.25], [-7.7, 0.0, 7.5], [-6.62, 1.52, 8.0], [-6.62, 4.46, 8.01], [-9.26, 2.99, 8.33], [-7.58, 2.99, 8.5], [-10.24, 4.43, 8.82], [-10.24, 1.54, 8.82], [-9.19, 0.0, 9.14], [-6.49, 3.92, 9.71], [-6.49, 2.05, 9.71], [-10.23, 2.99, 9.84], [-8.4, 0.0, 10.87], [-6.92, 5.03, 10.97], [-6.92, 0.94, 10.97], [-9.38, 2.98, 11.55], [-8.39, 4.58, 11.9], [-8.39, 1.39, 11.9], [-5.85, 0.0, 12.19], [-9.36, 0.0, 12.39], [-6.82, 1.39, 12.67], [-6.82, 4.58, 12.67], [-5.83, 2.99, 13.03], [-8.29, 0.94, 13.61], [-8.29, 5.03, 13.61], [-6.8, 0.0, 13.72], [-10.24, 2.99, 14.75], [-8.74, 2.05, 14.86], [-8.74, 3.92, 14.86], [-5.97, 0.0, 15.44], [-10.22, 1.59, 15.8], [-10.22, 4.38, 15.8], [-7.67, 2.99, 16.08], [-5.95, 2.99, 16.28], [-8.65, 4.38, 16.56], [-8.65, 1.59, 16.56], [-7.66, 0.0, 16.92], [-10.12, 3.92, 17.5], [-10.12, 2.05, 17.5], [-8.62, 2.99, 17.61], [-6.83, 0.0, 18.64], [-5.34, 5.03, 18.75], [-5.34, 0.94, 18.75], [-7.8, 2.99, 19.33], [-6.81, 4.58, 19.69], [-6.81, 1.39, 19.69], [-9.5, 0.0, 19.97], [-7.78, 0.0, 20.17], [-5.24, 1.39, 20.46], [-5.24, 4.58, 20.46], [-9.48, 2.98, 20.82], [-6.71, 0.93, 21.39], [-6.71, 5.03, 21.39], [-10.45, 5.97, 21.51], [-8.66, 2.96, 22.55], [-7.16, 2.02, 22.66], [-7.17, 3.92, 22.65], [-9.65, 5.95, 23.27], [-8.62, 1.54, 23.59], [-8.64, 4.37, 23.59], [-6.09, 2.98, 23.86], [-9.6, 2.95, 24.07], [-7.05, 4.38, 24.36], [-7.02, 1.56, 24.38], [-6.0, 5.94, 24.74], [-8.5, 3.82, 25.24], [-8.49, 2.08, 25.25], [-6.98, 2.97, 25.41], [-1.32, 2.99, 7.13], [-5.16, 2.18, 7.25], [-5.16, 3.8, 7.25], [-2.46, 0.0, 7.5], [-1.39, 1.52, 8.0], [-1.39, 4.46, 8.01], [-4.03, 2.99, 8.33], [-2.34, 2.99, 8.5], [-5.01, 4.43, 8.82], [-5.01, 1.54, 8.82], [-3.96, 0.0, 9.14], [-1.26, 3.92, 9.71], [-1.26, 2.05, 9.71], [-5.0, 2.99, 9.84], [-3.17, 0.0, 10.87], [-1.69, 5.03, 10.97], [-1.69, 0.94, 10.97], [-4.15, 2.98, 11.55], [-3.15, 4.58, 11.9], [-3.15, 1.39, 11.9], [-0.61, 0.0, 12.19], [-4.13, 0.0, 12.39], [-1.59, 1.39, 12.67], [-1.59, 4.58, 12.67], [-0.6, 2.99, 13.03], [-3.06, 0.94, 13.61], [-3.06, 5.03, 13.61], [-1.56, 0.0, 13.72], [-5.01, 2.99, 14.75], [-3.51, 2.05, 14.86], [-3.51, 3.92, 14.86], [-0.74, 0.0, 15.44], [-4.98, 1.59, 15.8], [-4.98, 4.38, 15.8], [-2.44, 2.99, 16.08], [-0.72, 2.99, 16.28], [-3.41, 4.38, 16.56], [-3.41, 1.59, 16.56], [-2.42, 0.0, 16.92], [-4.89, 3.92, 17.5], [-4.89, 2.05, 17.5], [-3.39, 2.99, 17.61], [-1.6, 0.0, 18.64], [-0.1, 5.03, 18.75], [-0.1, 0.94, 18.75], [-2.57, 2.99, 19.33], [-1.57, 4.58, 19.69], [-1.57, 1.39, 19.69], [-4.27, 0.0, 19.97], [-2.55, 0.0, 20.17], [-0.01, 1.39, 20.46], [-0.01, 4.58, 20.46], [-4.25, 2.99, 20.8], [-1.47, 0.94, 21.4], [-1.47, 5.04, 21.38], [-5.22, 0.0, 21.49], [-3.41, 3.0, 22.5], [-1.92, 2.06, 22.65], [-1.91, 3.95, 22.64], [-4.4, 0.02, 23.2], [-3.4, 1.61, 23.58], [-3.39, 4.42, 23.52], [-0.87, 3.02, 23.88], [-4.37, 3.01, 24.0], [-1.83, 4.45, 24.35], [-1.84, 1.63, 24.38], [-0.8, 0.06, 24.76], [-3.33, 3.93, 25.17], [-3.32, 2.18, 25.24], [-1.82, 3.08, 25.39], [-11.78, 2.99, 7.13], [-15.63, 2.18, 7.25], [-15.63, 3.8, 7.25], [-12.93, 0.0, 7.5], [-11.86, 1.52, 8.0], [-11.86, 4.46, 8.01], [-14.49, 2.99, 8.33], [-12.81, 2.99, 8.5], [-15.48, 4.43, 8.82], [-15.48, 1.54, 8.82], [-14.43, 0.0, 9.14], [-11.73, 3.92, 9.71], [-11.72, 2.05, 9.71], [-15.47, 2.99, 9.84], [-13.63, 0.0, 10.87], [-12.16, 5.03, 10.97], [-12.16, 0.94, 10.97], [-14.62, 2.98, 11.55], [-13.62, 4.58, 11.9], [-13.62, 1.39, 11.9], [-11.08, 0.0, 12.19], [-14.6, 0.0, 12.39], [-12.06, 1.39, 12.67], [-12.06, 4.58, 12.67], [-11.06, 2.99, 13.03], [-13.53, 0.94, 13.61], [-13.53, 5.03, 13.61], [-12.03, 0.0, 13.72], [-15.47, 2.99, 14.75], [-13.98, 2.05, 14.86], [-13.98, 3.92, 14.86], [-11.21, 0.0, 15.44], [-15.45, 1.59, 15.8], [-15.45, 4.38, 15.8], [-12.91, 2.99, 16.08], [-11.19, 2.99, 16.28], [-13.88, 4.38, 16.56], [-13.88, 1.59, 16.56], [-12.89, 0.0, 16.92], [-15.35, 3.92, 17.5], [-15.35, 2.05, 17.5], [-13.86, 2.99, 17.61], [-12.07, 0.0, 18.64], [-10.57, 5.03, 18.75], [-10.57, 0.94, 18.75], [-13.03, 2.99, 19.33], [-12.04, 4.58, 19.69], [-12.04, 1.39, 19.69], [-14.74, 0.0, 19.97], [-13.02, 0.0, 20.17], [-10.47, 1.39, 20.46], [-10.47, 4.58, 20.46], [-14.71, 2.99, 20.81], [-11.94, 0.94, 21.4], [-11.94, 5.03, 21.4], [-15.68, 5.97, 21.5], [-13.88, 3.0, 22.53], [-12.39, 2.04, 22.66], [-12.39, 3.93, 22.68], [-14.88, 0.0, 23.22], [-13.87, 1.58, 23.55], [-13.87, 4.39, 23.61], [-11.33, 2.96, 23.91], [-14.85, 2.99, 24.04], [-12.3, 4.37, 24.41], [-12.31, 1.54, 24.37], [-11.29, 5.95, 24.84], [-13.78, 3.81, 25.27], [-13.81, 2.07, 25.22], [-12.28, 2.93, 25.42], [-13.77, 0.93, 36.05], [-10.72, 3.91, 36.05], [-12.1, 3.9, 33.3], [-12.37, 0.92, 33.3], [-13.76, 0.99, 30.55], [-10.91, 3.68, 30.49], [-11.49, 2.94, 27.61], [-11.61, 0.05, 27.65], [-1.21, 0.93, 36.05], [-13.86, 3.91, 36.05], [-15.24, 3.9, 33.3], [-15.51, 0.92, 33.3], [-1.25, 1.0, 30.59], [-13.96, 3.98, 30.42], [-14.29, 4.42, 27.48], [-15.08, 0.98, 26.8], [-4.35, 0.93, 36.05], [-1.3, 3.91, 36.05], [-2.68, 3.9, 33.3], [-2.95, 0.92, 33.3], [-4.38, 1.01, 30.48], [-1.38, 4.0, 30.32], [-1.15, 3.0, 27.58], [-3.66, 1.56, 27.5], [-7.49, 0.93, 36.05], [-4.44, 3.91, 36.05], [-5.82, 3.9, 33.3], [-6.09, 0.92, 33.3], [-7.49, 1.06, 30.1], [-4.41, 4.0, 30.61], [-4.5, 5.09, 26.71], [-6.09, 3.0, 27.57], [-10.63, 0.93, 36.05], [-7.58, 3.91, 36.05], [-8.96, 3.9, 33.3], [-9.23, 0.92, 33.3], [-10.6, 0.73, 30.6], [-7.61, 4.05, 29.96], [-9.01, 4.49, 27.35], [-8.85, 1.33, 27.4]], "largest_force_eV_per_A": 0.035}, "notes_on_the_results": {"warnings": ["The joined cell has rearranged, moving an atom of Sn in Sn by 2.1 Å, and another search could end elsewhere.", "In the joined cell, through much of the slab of Sn, some distances between neighbours have changed by about 0.3 Å beyond any strain, so it may no longer have the structure that is named."]}, "run_times": ["structure search with the learned potential PET-MAD and D3 (250 atoms): 756 s on 16 vCPUs (AMD EPYC).", "r²SCAN+rVV10 potentials and edges of a bulk crystal in our DFT code (14 atoms): 3 s on 16 vCPUs (AMD EPYC).", "HSE06 band edges of a bulk crystal in our DFT code (14 atoms): 8 s on 16 vCPUs (AMD EPYC).", "r²SCAN+rVV10 relaxation of a slab in our DFT code, 3 runs (40 to 250 atoms): 109 to 1,226 s each on 16 vCPUs (Intel Xeon).", "r²SCAN+rVV10 single point of a slab in our DFT code, 3 runs (40 to 250 atoms): 70 to 524 s each on 16 vCPUs (Intel Xeon)."]}